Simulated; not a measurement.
{"series": "Thermal ALD on Ru(0001) with SiH4", "what_changes": "the metal's precursor", "about": "These values are gathered from the members' own records, and the series may have further members that aren't given here. A pair of members is compared in the methods that have both. The methods disagree on it if two put it in opposite orders, each by more than any stated margin, and it's otherwise too close to tell if one is within that margin. Signs are counted likewise. A percentage is null where the mean size is within the margin. Agreement between methods doesn't show that they're right.", "quantities": [{"quantity": "the lowest temperature at which the film grows, limited or not, in K", "methods_and_checks": ["Our own mean-field simulations of thermal ALD on one face of the film, every 25 °C from 50 to 650 °C, with rate constants from plane-wave DFT: rev-vdW-DF2's structures and vibrations, and each functional's single points. Doses are 10 Pa of the precursor for 2 s and 100 Pa of each co-reactant for 10 s. optB88-vdW is close kin to rev-vdW-DF2, and RPBE has no dispersion, which can give a molecule a false barrier to landing. The model has only the film's own surface and buries free carbon only where a quantity says so, so it can miss the decomposition that ends a real window. It assumes that by-products never return, so that an uphill cycle can run, that a dose of Si or B limits itself, and that just one layer of a compound film can react in a cycle, and mixes freely. It also assumes that H and a co-reactant's own species don't crowd the precursor's, though in DFT's layers they do. Many windows rest on that, so a note gives rev-vdW-DF2's value with shared crowding where it differs. Each cycle has its own list of steps, whose choice can change a carbon-bearing precursor's growth hundreds of times, and decide whether there is any. A full layer can jam, since a step's products need their whole size in it, which can give a false lack of growth. Growth can be very sensitive to those sizes: making one residue 7% smaller cut one cycle's a hundredfold, and giving fragments that differ only in H their own sizes, in place of one, moved some onsets by over 200 K, in several functionals alike. Growth counts as the film's where it's near its composition, the precursor doesn't go on depositing with its residues, and no one foreign solid stays favoured, with over one atom a nm² of its foreign elements on the face, through all the doses (in unlimited growth, the precursor's) of the last cycle, or of most of the last ones where they swing. One usually is after some dose, so a real film may be impure. Growth doesn't count as self-limited where a longer dose of the precursor, or of a co-reactant with Al or Zn, was found to raise the deposit steeply, to several layers. All four functionals put every checked deposition from a halide, a carbonyl or RuO4 too far uphill, by about half of its enthalpy's mean size, so a lack of growth, or etching, may be false even where they agree. This model missed our pass mark against published processes (70% of each outcome right, and temperatures within 50 K, better than guessing their median and 75% in order). So did an earlier version, whose cases guided its changes. It ran at its own doses, on flat faces, and is fitted to no case, but wasn't built blind to any. Growth counted, self-limited or not, at any temperature that the paper tried, unless one foreign solid stayed favoured. The figures are rev-vdW-DF2's. Its new cases are too few for a pass. Of 6 processes that grew the metal, it grew it in 3, but all of those are just old cases with one more dose. In 6 that grew an oxide or a nitride, it grew no metal, but nothing else either. For 7 precursors, its temperatures of decomposition were a mean 219 K from the published ones (42% of the absolute temperature; +162 K with its sign), or 120 K (23%; +40 K) if their carbon can become graphite, against 85 K for guessing their median. Many of the published ones are only upper bounds, and one is disputed. On the old cases, which are no test of the changes, it grew the metal in 19 of the 24 that did (RPBE in 4, and rev-vdW-DF2 in 2 if every adsorbate crowds every other), and wrongly in 3 of the 11 that didn't. It was off by 78 K (16%; +58 K) in 18 lowest reported temperatures of growth, against 47 K for guessing, and by 267 K (50%; +255 K) in 8 of decomposition, or 126 K (24%; +37 K) with graphite, against 86 K. Temperatures outside 50 to 650 °C count as those ends, and without graphite 9 of the 15 precursors didn't decompose below 650 °C. Most of the processes that grew the metal burn the ligands of Ru, Rh or Ir, and none confirms the model's growth from a chloride, or of a silicide or an aluminide. The model also missed our pass mark on published processes for Co, Cu, Ni, Pt, W and four nitrides, with no silicide or aluminide among them. They were listed beforehand, but the model was then changed after runs on closely related cycles, and a few weren't calculated. In rev-vdW-DF2 it grew the metal in 13 of 15 that did (7 if every adsorbate crowds every other, and 4 in RPBE), though two of those were only a Cu precursor's own decomposition. The count stayed at 13 until more of nitrogen's steps were added, which made it 14, but that came after these results had been seen, so the gain is no test. It grew the metal in just 2 of 12 more that had been set aside as poorer tests. It grew a conducting nitride in 2 of 10 that did, and only from 450 °C. Of 28 that gave an oxide, another nitride or nothing, it wrongly grew the conductor in 11 (4 with that crowding), and nothing in 14. With O₂ or O₃ as the only co-reactant, all 12 processes of Co, Cu, Ni and W really gave oxides, but it gave the metal in 7. It was off by a mean 122 K (23% of the absolute temperature; +89 K with its sign) in 11 lowest reported temperatures of growth, most of all on the nitrides, against 79 K for guessing their median. In 11 temperatures of decomposition, many only bounds and none on Cu or Ni, it was off by 264 K (51%; +264 K), or 135 K (26%; +84 K) with graphite, against 66 K. Those figures count as 650 °C the 2 that didn't grow below that, and the 7 that didn't decompose (1 with graphite)."], "members": [{"member": "Ru(Me-amd)2(CO)2", "note": "None up to 923 K in rev-vdW-DF2, r²SCAN+rVV10, optB88-vdW and RPBE. As the precursor lands, a ligand already lets go of much of its hold on the metal, so its binding includes that, and its first barriers aren't those of the whole molecule. Whether a search finds such a form is partly chance, and can make similar precursors' binding differ by over 2 eV. The precursor's carbon has no sink in the model's main runs, so any that stays shuts the face, and limits the growth by assumption. A lack of deposition by the precursor alone, or a window's upper end, is therefore no sign that it's stable. In the other limit, if its carbon can also become graphite with no barrier, which may be too easy, the precursor alone first goes on depositing at 175 °C in rev-vdW-DF2. Only bare C atoms and chains become graphite, so any other fragments can jam the face, and delay that by over 100 K."}, {"member": "Ru(acac)2(CO)2", "note": "None up to 923 K in rev-vdW-DF2, r²SCAN+rVV10, optB88-vdW and RPBE. The precursor's carbon has no sink in the model's main runs, so any that stays shuts the face, and limits the growth by assumption. A lack of deposition by the precursor alone, or a window's upper end, is therefore no sign that it's stable. In the other limit, if its carbon can also become graphite with no barrier, which may be too easy, the precursor alone first goes on depositing at 175 °C in rev-vdW-DF2. Only bare C atoms and chains become graphite, so any other fragments can jam the face, and delay that by over 100 K."}, {"member": "Ru(acac)3", "note": "None up to 923 K in rev-vdW-DF2, r²SCAN+rVV10, optB88-vdW and RPBE. The precursor's carbon has no sink in the model's main runs, so any that stays shuts the face, and limits the growth by assumption. A lack of deposition by the precursor alone, or a window's upper end, is therefore no sign that it's stable. In the other limit, if its carbon can also become graphite with no barrier, which may be too easy, the precursor alone first goes on depositing at 175 °C in rev-vdW-DF2. Only bare C atoms and chains become graphite, so any other fragments can jam the face, and delay that by over 100 K."}, {"member": "Ru(hfac)2(CO)2", "note": "None up to 923 K in rev-vdW-DF2, r²SCAN+rVV10, optB88-vdW and RPBE. The precursor's carbon has no sink in the model's main runs, so any that stays shuts the face, and limits the growth by assumption. A lack of deposition by the precursor alone, or a window's upper end, is therefore no sign that it's stable. In the other limit, if its carbon can also become graphite with no barrier, which may be too easy, the precursor alone still stops up to 650 °C in rev-vdW-DF2. Other residues, or fragments that don't reach bare C, can still shut the face, so that is no sign of stability either."}, {"member": "RuCl4", "note": "Perhaps lower in RPBE. With shared crowding, 698 K. How much of it would form wasn't calculated. The model keeps such atoms on top, for another dose to remove, so a real film may be less pure, or that solid. RuCl3 (which is assumed to be as volatile as RuI3) leaves as fast as its vapour pressure in the model allows at 400 to 575 °C in rev-vdW-DF2; 350 to 600 °C in r²SCAN+rVV10; 425 to 625 °C in optB88-vdW. That rate is an upper bound, and the pressure can be several powers of ten off, so any etching, onset or end of growth there is unsure. Each functional takes free RuCl4 at its own lowest spin, with 0 unpaired electrons in rev-vdW-DF2, but 4 in r²SCAN+rVV10. On the face they all began from rev-vdW-DF2's spin, so one that favours another may bind it too weakly, by up to several tenths of an eV.", "rev-vdW-DF2": 498.0, "r²SCAN+rVV10": 573.0, "optB88-vdW": 473.0, "RPBE": 323.0}, {"member": "RuF5", "note": "How much of it would form wasn't calculated. The model keeps such atoms on top, for another dose to remove, so a real film may be less pure, or that solid. That rate is an upper bound, and the pressure can be several powers of ten off, so any etching, onset or end of growth there is unsure."}, {"member": "RuO4", "note": "None up to 923 K in rev-vdW-DF2, r²SCAN+rVV10, optB88-vdW and RPBE. The cycles already deposit from 873 K in rev-vdW-DF2 (solid SiO2), and only the favouring of that solid keeps this from counting. How much of it would form wasn't calculated. RuO3 or SiO leaves as fast as its vapour pressure in the model allows at 425 to 650 °C in rev-vdW-DF2; 625 to 650 °C in r²SCAN+rVV10; 450 to 650 °C in optB88-vdW; 425 to 550 °C in RPBE. That rate is an upper bound, and the pressure can be several powers of ten off, so any etching, onset or end of growth there is unsure. Up to 400 °C the film is etched as RuO3 in only some functionals (375 to 400 °C in RPBE), so that may be their error. At 375 °C that gas's vapour pressure is about 1e-7 Pa in rev-vdW-DF2, 1e-12 Pa in r²SCAN+rVV10, 1e-7 Pa in optB88-vdW and 1e4 Pa in RPBE."}, {"member": "RuOF4", "note": "With shared crowding, none. How much of it would form wasn't calculated. RuF4 (which is assumed to be as volatile as RhF4) or RuOF3 (which is assumed to be as volatile as MoOF3) or SiO leaves as fast as its vapour pressure in the model allows at 100 and 550 °C in rev-vdW-DF2; 175 to 200 °C in r²SCAN+rVV10; 175 and 550 to 600 °C in optB88-vdW; 425 to 450 °C in RPBE. That rate is an upper bound, and the pressure can be several powers of ten off, so any etching, onset or end of growth there is unsure. At 400 °C in rev-vdW-DF2 the cycles don't settle, but swing, and their mean is given. Such swings need the model's uniform layer, and may not be real.", "rev-vdW-DF2": 723.0, "optB88-vdW": 748.0, "RPBE": 598.0}, {"member": "[RuCl2(CO)3]2", "note": "With shared crowding, none. The cycles already deposit from 323 K in rev-vdW-DF2 (solid Ru2Si3), 348 K in r²SCAN+rVV10 (solid Ru2Si3), 323 K in optB88-vdW (solid Ru2Si3) and 323 K in RPBE (solid RuSi), and only the favouring of that solid keeps this from counting. How much of it would form wasn't calculated. The model keeps such atoms on top, for another dose to remove, so a real film may be less pure, or that solid. The precursor's carbon has no sink in the model's main runs, so any that stays shuts the face, and limits the growth by assumption. A lack of deposition by the precursor alone, or a window's upper end, is therefore no sign that it's stable. In the other limit, if its carbon can also become graphite with no barrier, which may be too easy, the precursor alone first goes on depositing at 300 °C in rev-vdW-DF2. Only bare C atoms and chains become graphite, so any other fragments can jam the face, and delay that by over 100 K. RuCl3 (which is assumed to be as volatile as RuI3) leaves as fast as its vapour pressure in the model allows at 425 to 475 °C in rev-vdW-DF2; 375 to 550 °C in r²SCAN+rVV10; 425 to 525 °C in optB88-vdW. That rate is an upper bound, and the pressure can be several powers of ten off, so any etching, onset or end of growth there is unsure."}]}, {"quantity": "the lowest temperature at which the precursor by itself goes on depositing its metal, or a carbide, nitride, oxide or phosphide of it, in K", "methods_and_checks": ["Our own mean-field simulations of thermal ALD on one face of the film, every 25 °C from 50 to 650 °C, with rate constants from plane-wave DFT: rev-vdW-DF2's structures and vibrations, and each functional's single points. Doses are 10 Pa of the precursor for 2 s and 100 Pa of each co-reactant for 10 s. optB88-vdW is close kin to rev-vdW-DF2, and RPBE has no dispersion, which can give a molecule a false barrier to landing. The model has only the film's own surface and buries free carbon only where a quantity says so, so it can miss the decomposition that ends a real window. It assumes that by-products never return, so that an uphill cycle can run, that a dose of Si or B limits itself, and that just one layer of a compound film can react in a cycle, and mixes freely. It also assumes that H and a co-reactant's own species don't crowd the precursor's, though in DFT's layers they do. Many windows rest on that, so a note gives rev-vdW-DF2's value with shared crowding where it differs. Each cycle has its own list of steps, whose choice can change a carbon-bearing precursor's growth hundreds of times, and decide whether there is any. A full layer can jam, since a step's products need their whole size in it, which can give a false lack of growth. Growth can be very sensitive to those sizes: making one residue 7% smaller cut one cycle's a hundredfold, and giving fragments that differ only in H their own sizes, in place of one, moved some onsets by over 200 K, in several functionals alike. Growth counts as the film's where it's near its composition, the precursor doesn't go on depositing with its residues, and no one foreign solid stays favoured, with over one atom a nm² of its foreign elements on the face, through all the doses (in unlimited growth, the precursor's) of the last cycle, or of most of the last ones where they swing. One usually is after some dose, so a real film may be impure. Growth doesn't count as self-limited where a longer dose of the precursor, or of a co-reactant with Al or Zn, was found to raise the deposit steeply, to several layers. All four functionals put every checked deposition from a halide, a carbonyl or RuO4 too far uphill, by about half of its enthalpy's mean size, so a lack of growth, or etching, may be false even where they agree. This model missed our pass mark against published processes (70% of each outcome right, and temperatures within 50 K, better than guessing their median and 75% in order). So did an earlier version, whose cases guided its changes. It ran at its own doses, on flat faces, and is fitted to no case, but wasn't built blind to any. Growth counted, self-limited or not, at any temperature that the paper tried, unless one foreign solid stayed favoured. The figures are rev-vdW-DF2's. Its new cases are too few for a pass. Of 6 processes that grew the metal, it grew it in 3, but all of those are just old cases with one more dose. In 6 that grew an oxide or a nitride, it grew no metal, but nothing else either. For 7 precursors, its temperatures of decomposition were a mean 219 K from the published ones (42% of the absolute temperature; +162 K with its sign), or 120 K (23%; +40 K) if their carbon can become graphite, against 85 K for guessing their median. Many of the published ones are only upper bounds, and one is disputed. On the old cases, which are no test of the changes, it grew the metal in 19 of the 24 that did (RPBE in 4, and rev-vdW-DF2 in 2 if every adsorbate crowds every other), and wrongly in 3 of the 11 that didn't. It was off by 78 K (16%; +58 K) in 18 lowest reported temperatures of growth, against 47 K for guessing, and by 267 K (50%; +255 K) in 8 of decomposition, or 126 K (24%; +37 K) with graphite, against 86 K. Temperatures outside 50 to 650 °C count as those ends, and without graphite 9 of the 15 precursors didn't decompose below 650 °C. Most of the processes that grew the metal burn the ligands of Ru, Rh or Ir, and none confirms the model's growth from a chloride, or of a silicide or an aluminide. The model also missed our pass mark on published processes for Co, Cu, Ni, Pt, W and four nitrides, with no silicide or aluminide among them. They were listed beforehand, but the model was then changed after runs on closely related cycles, and a few weren't calculated. In rev-vdW-DF2 it grew the metal in 13 of 15 that did (7 if every adsorbate crowds every other, and 4 in RPBE), though two of those were only a Cu precursor's own decomposition. The count stayed at 13 until more of nitrogen's steps were added, which made it 14, but that came after these results had been seen, so the gain is no test. It grew the metal in just 2 of 12 more that had been set aside as poorer tests. It grew a conducting nitride in 2 of 10 that did, and only from 450 °C. Of 28 that gave an oxide, another nitride or nothing, it wrongly grew the conductor in 11 (4 with that crowding), and nothing in 14. With O₂ or O₃ as the only co-reactant, all 12 processes of Co, Cu, Ni and W really gave oxides, but it gave the metal in 7. It was off by a mean 122 K (23% of the absolute temperature; +89 K with its sign) in 11 lowest reported temperatures of growth, most of all on the nitrides, against 79 K for guessing their median. In 11 temperatures of decomposition, many only bounds and none on Cu or Ni, it was off by 264 K (51%; +264 K), or 135 K (26%; +84 K) with graphite, against 66 K. Those figures count as 650 °C the 2 that didn't grow below that, and the 7 that didn't decompose (1 with graphite)."], "members": [{"member": "Ru(Me-amd)2(CO)2", "note": "No temperature can be given in rev-vdW-DF2, r²SCAN+rVV10, optB88-vdW and RPBE. As the precursor lands, a ligand already lets go of much of its hold on the metal, so its binding includes that, and its first barriers aren't those of the whole molecule. Whether a search finds such a form is partly chance, and can make similar precursors' binding differ by over 2 eV. The precursor's carbon has no sink in the model's main runs, so any that stays shuts the face, and limits the growth by assumption. A lack of deposition by the precursor alone, or a window's upper end, is therefore no sign that it's stable. In the other limit, if its carbon can also become graphite with no barrier, which may be too easy, the precursor alone first goes on depositing at 175 °C in rev-vdW-DF2. Only bare C atoms and chains become graphite, so any other fragments can jam the face, and delay that by over 100 K."}, {"member": "Ru(acac)2(CO)2", "note": "No temperature can be given in rev-vdW-DF2, r²SCAN+rVV10, optB88-vdW and RPBE. The precursor's carbon has no sink in the model's main runs, so any that stays shuts the face, and limits the growth by assumption. A lack of deposition by the precursor alone, or a window's upper end, is therefore no sign that it's stable. In the other limit, if its carbon can also become graphite with no barrier, which may be too easy, the precursor alone first goes on depositing at 175 °C in rev-vdW-DF2. Only bare C atoms and chains become graphite, so any other fragments can jam the face, and delay that by over 100 K."}, {"member": "Ru(acac)3", "note": "No temperature can be given in rev-vdW-DF2, r²SCAN+rVV10, optB88-vdW and RPBE. The precursor's carbon has no sink in the model's main runs, so any that stays shuts the face, and limits the growth by assumption. A lack of deposition by the precursor alone, or a window's upper end, is therefore no sign that it's stable. In the other limit, if its carbon can also become graphite with no barrier, which may be too easy, the precursor alone first goes on depositing at 175 °C in rev-vdW-DF2. Only bare C atoms and chains become graphite, so any other fragments can jam the face, and delay that by over 100 K."}, {"member": "Ru(hfac)2(CO)2", "note": "No temperature can be given in rev-vdW-DF2, r²SCAN+rVV10, optB88-vdW and RPBE. The precursor's carbon has no sink in the model's main runs, so any that stays shuts the face, and limits the growth by assumption. A lack of deposition by the precursor alone, or a window's upper end, is therefore no sign that it's stable. In the other limit, if its carbon can also become graphite with no barrier, which may be too easy, the precursor alone still stops up to 650 °C in rev-vdW-DF2. Other residues, or fragments that don't reach bare C, can still shut the face, so that is no sign of stability either."}, {"member": "RuCl4", "note": "RuCl3 (which is assumed to be as volatile as RuI3) leaves as fast as its vapour pressure in the model allows at 400 to 575 °C in rev-vdW-DF2; 350 to 600 °C in r²SCAN+rVV10; 425 to 625 °C in optB88-vdW. That rate is an upper bound, and the pressure can be several powers of ten off, so any etching, onset or end of growth there is unsure. Each functional takes free RuCl4 at its own lowest spin, with 0 unpaired electrons in rev-vdW-DF2, but 4 in r²SCAN+rVV10. On the face they all began from rev-vdW-DF2's spin, so one that favours another may bind it too weakly, by up to several tenths of an eV.", "rev-vdW-DF2": 498.0, "r²SCAN+rVV10": 573.0, "optB88-vdW": 498.0, "RPBE": 698.0}, {"member": "RuF5", "note": "None up to 923 K in rev-vdW-DF2, r²SCAN+rVV10, optB88-vdW and RPBE. RuF4 (which is assumed to be as volatile as RhF4) leaves as fast as its vapour pressure in the model allows at 150 °C in optB88-vdW. That rate is an upper bound, and the pressure can be several powers of ten off, so any etching, onset or end of growth there is unsure."}, {"member": "RuO4", "note": "None up to 923 K in rev-vdW-DF2 and RPBE. RuO3 leaves as fast as its vapour pressure in the model allows at 425 to 650 °C in rev-vdW-DF2; 625 to 650 °C in r²SCAN+rVV10; 450 to 650 °C in optB88-vdW. That rate is an upper bound, and the pressure can be several powers of ten off, so any etching, onset or end of growth there is unsure.", "r²SCAN+rVV10": 823.0, "optB88-vdW": 898.0}, {"member": "RuOF4", "note": "None up to 923 K in rev-vdW-DF2, r²SCAN+rVV10, optB88-vdW and RPBE. RuF4 (which is assumed to be as volatile as RhF4) leaves as fast as its vapour pressure in the model allows at 100 °C in rev-vdW-DF2; 175 °C in r²SCAN+rVV10. That rate is an upper bound, and the pressure can be several powers of ten off, so any etching, onset or end of growth there is unsure."}, {"member": "[RuCl2(CO)3]2", "note": "The precursor's carbon has no sink in the model's main runs, so any that stays shuts the face, and limits the growth by assumption. A lack of deposition by the precursor alone, or a window's upper end, is therefore no sign that it's stable. In the other limit, if its carbon can also become graphite with no barrier, which may be too easy, the precursor alone first goes on depositing at 300 °C in rev-vdW-DF2. Only bare C atoms and chains become graphite, so any other fragments can jam the face, and delay that by over 100 K. RuCl3 (which is assumed to be as volatile as RuI3) leaves as fast as its vapour pressure in the model allows at 425 to 475 °C in rev-vdW-DF2; 375 to 550 °C in r²SCAN+rVV10; 425 to 525 °C in optB88-vdW. That rate is an upper bound, and the pressure can be several powers of ten off, so any etching, onset or end of growth there is unsure.", "rev-vdW-DF2": 573.0, "r²SCAN+rVV10": 623.0, "optB88-vdW": 598.0, "RPBE": 623.0}], "agreement": {"all methods but RPBE": {"on_each_member's_sign": {"agree": 3, "disagree": 0}, "on_each_pair's_order": {"agree": 3, "disagree": 0}}, "all methods": {"on_each_member's_sign": {"agree": 3, "disagree": 0}, "on_each_pair's_order": {"agree": 2, "disagree": 1}}, "optB88-vdW against r²SCAN+rVV10": {"on_each_member's_sign": {"agree": 3, "disagree": 0}, "on_each_pair's_order": {"agree": 3, "disagree": 0}, "mean_difference": -8.33, "mean_absolute_difference_as_percent_of_the_mean_size": 8.7, "mean_absolute_difference_in_changes_between_members_as_percent_of_their_mean_size": 60.0}, "rev-vdW-DF2 against r²SCAN+rVV10": {"on_each_member's_sign": {"agree": 2, "disagree": 0}, "on_each_pair's_order": {"agree": 1, "disagree": 0}, "mean_difference": -62.5, "mean_absolute_difference_as_percent_of_the_mean_size": 10.5, "mean_absolute_difference_in_changes_between_members_as_percent_of_their_mean_size": 50.0}, "RPBE against r²SCAN+rVV10": {"on_each_member's_sign": {"agree": 2, "disagree": 0}, "on_each_pair's_order": {"agree": 0, "disagree": 1}, "mean_difference": 62.5, "mean_absolute_difference_as_percent_of_the_mean_size": 10.5}}}, {"quantity": "the lowest temperature at which one dose of the precursor by itself leaves a C atom a nm² in broken ligands, in K", "methods_and_checks": ["Our own mean-field simulations of thermal ALD on one face of the film, every 25 °C from 50 to 650 °C, with rate constants from plane-wave DFT: rev-vdW-DF2's structures and vibrations, and each functional's single points. Doses are 10 Pa of the precursor for 2 s and 100 Pa of each co-reactant for 10 s. optB88-vdW is close kin to rev-vdW-DF2, and RPBE has no dispersion, which can give a molecule a false barrier to landing. The model has only the film's own surface and buries free carbon only where a quantity says so, so it can miss the decomposition that ends a real window. It assumes that by-products never return, so that an uphill cycle can run, that a dose of Si or B limits itself, and that just one layer of a compound film can react in a cycle, and mixes freely. It also assumes that H and a co-reactant's own species don't crowd the precursor's, though in DFT's layers they do. Many windows rest on that, so a note gives rev-vdW-DF2's value with shared crowding where it differs. Each cycle has its own list of steps, whose choice can change a carbon-bearing precursor's growth hundreds of times, and decide whether there is any. A full layer can jam, since a step's products need their whole size in it, which can give a false lack of growth. Growth can be very sensitive to those sizes: making one residue 7% smaller cut one cycle's a hundredfold, and giving fragments that differ only in H their own sizes, in place of one, moved some onsets by over 200 K, in several functionals alike. Growth counts as the film's where it's near its composition, the precursor doesn't go on depositing with its residues, and no one foreign solid stays favoured, with over one atom a nm² of its foreign elements on the face, through all the doses (in unlimited growth, the precursor's) of the last cycle, or of most of the last ones where they swing. One usually is after some dose, so a real film may be impure. Growth doesn't count as self-limited where a longer dose of the precursor, or of a co-reactant with Al or Zn, was found to raise the deposit steeply, to several layers. All four functionals put every checked deposition from a halide, a carbonyl or RuO4 too far uphill, by about half of its enthalpy's mean size, so a lack of growth, or etching, may be false even where they agree. This model missed our pass mark against published processes (70% of each outcome right, and temperatures within 50 K, better than guessing their median and 75% in order). So did an earlier version, whose cases guided its changes. It ran at its own doses, on flat faces, and is fitted to no case, but wasn't built blind to any. Growth counted, self-limited or not, at any temperature that the paper tried, unless one foreign solid stayed favoured. The figures are rev-vdW-DF2's. Its new cases are too few for a pass. Of 6 processes that grew the metal, it grew it in 3, but all of those are just old cases with one more dose. In 6 that grew an oxide or a nitride, it grew no metal, but nothing else either. For 7 precursors, its temperatures of decomposition were a mean 219 K from the published ones (42% of the absolute temperature; +162 K with its sign), or 120 K (23%; +40 K) if their carbon can become graphite, against 85 K for guessing their median. Many of the published ones are only upper bounds, and one is disputed. On the old cases, which are no test of the changes, it grew the metal in 19 of the 24 that did (RPBE in 4, and rev-vdW-DF2 in 2 if every adsorbate crowds every other), and wrongly in 3 of the 11 that didn't. It was off by 78 K (16%; +58 K) in 18 lowest reported temperatures of growth, against 47 K for guessing, and by 267 K (50%; +255 K) in 8 of decomposition, or 126 K (24%; +37 K) with graphite, against 86 K. Temperatures outside 50 to 650 °C count as those ends, and without graphite 9 of the 15 precursors didn't decompose below 650 °C. Most of the processes that grew the metal burn the ligands of Ru, Rh or Ir, and none confirms the model's growth from a chloride, or of a silicide or an aluminide. The model also missed our pass mark on published processes for Co, Cu, Ni, Pt, W and four nitrides, with no silicide or aluminide among them. They were listed beforehand, but the model was then changed after runs on closely related cycles, and a few weren't calculated. In rev-vdW-DF2 it grew the metal in 13 of 15 that did (7 if every adsorbate crowds every other, and 4 in RPBE), though two of those were only a Cu precursor's own decomposition. The count stayed at 13 until more of nitrogen's steps were added, which made it 14, but that came after these results had been seen, so the gain is no test. It grew the metal in just 2 of 12 more that had been set aside as poorer tests. It grew a conducting nitride in 2 of 10 that did, and only from 450 °C. Of 28 that gave an oxide, another nitride or nothing, it wrongly grew the conductor in 11 (4 with that crowding), and nothing in 14. With O₂ or O₃ as the only co-reactant, all 12 processes of Co, Cu, Ni and W really gave oxides, but it gave the metal in 7. It was off by a mean 122 K (23% of the absolute temperature; +89 K with its sign) in 11 lowest reported temperatures of growth, most of all on the nitrides, against 79 K for guessing their median. In 11 temperatures of decomposition, many only bounds and none on Cu or Ni, it was off by 264 K (51%; +264 K), or 135 K (26%; +84 K) with graphite, against 66 K. Those figures count as 650 °C the 2 that didn't grow below that, and the 7 that didn't decompose (1 with graphite)."], "members": [{"member": "Ru(Me-amd)2(CO)2", "note": "Perhaps lower in rev-vdW-DF2, r²SCAN+rVV10, optB88-vdW and RPBE. As the precursor lands, a ligand already lets go of much of its hold on the metal, so its binding includes that, and its first barriers aren't those of the whole molecule. Whether a search finds such a form is partly chance, and can make similar precursors' binding differ by over 2 eV. The precursor's carbon has no sink in the model's main runs, so any that stays shuts the face, and limits the growth by assumption. A lack of deposition by the precursor alone, or a window's upper end, is therefore no sign that it's stable. In the other limit, if its carbon can also become graphite with no barrier, which may be too easy, the precursor alone first goes on depositing at 175 °C in rev-vdW-DF2. Only bare C atoms and chains become graphite, so any other fragments can jam the face, and delay that by over 100 K.", "rev-vdW-DF2": 323.0, "r²SCAN+rVV10": 323.0, "optB88-vdW": 323.0, "RPBE": 323.0}, {"member": "Ru(acac)2(CO)2", "note": "None up to 923 K in RPBE. Perhaps lower in rev-vdW-DF2, r²SCAN+rVV10 and optB88-vdW. The precursor's carbon has no sink in the model's main runs, so any that stays shuts the face, and limits the growth by assumption. A lack of deposition by the precursor alone, or a window's upper end, is therefore no sign that it's stable. In the other limit, if its carbon can also become graphite with no barrier, which may be too easy, the precursor alone first goes on depositing at 175 °C in rev-vdW-DF2. Only bare C atoms and chains become graphite, so any other fragments can jam the face, and delay that by over 100 K.", "rev-vdW-DF2": 323.0, "r²SCAN+rVV10": 323.0, "optB88-vdW": 323.0}, {"member": "Ru(acac)3", "note": "None up to 923 K in RPBE. Perhaps lower in rev-vdW-DF2, r²SCAN+rVV10 and optB88-vdW. The precursor's carbon has no sink in the model's main runs, so any that stays shuts the face, and limits the growth by assumption. A lack of deposition by the precursor alone, or a window's upper end, is therefore no sign that it's stable. In the other limit, if its carbon can also become graphite with no barrier, which may be too easy, the precursor alone first goes on depositing at 175 °C in rev-vdW-DF2. Only bare C atoms and chains become graphite, so any other fragments can jam the face, and delay that by over 100 K.", "rev-vdW-DF2": 323.0, "r²SCAN+rVV10": 323.0, "optB88-vdW": 323.0}, {"member": "Ru(hfac)2(CO)2", "note": "None up to 923 K in RPBE. Perhaps lower in optB88-vdW. The precursor's carbon has no sink in the model's main runs, so any that stays shuts the face, and limits the growth by assumption. A lack of deposition by the precursor alone, or a window's upper end, is therefore no sign that it's stable. In the other limit, if its carbon can also become graphite with no barrier, which may be too easy, the precursor alone still stops up to 650 °C in rev-vdW-DF2. Other residues, or fragments that don't reach bare C, can still shut the face, so that is no sign of stability either.", "rev-vdW-DF2": 348.0, "optB88-vdW": 323.0}, {"member": "[RuCl2(CO)3]2", "note": "None up to 923 K in rev-vdW-DF2, r²SCAN+rVV10, optB88-vdW and RPBE. The precursor's carbon has no sink in the model's main runs, so any that stays shuts the face, and limits the growth by assumption. A lack of deposition by the precursor alone, or a window's upper end, is therefore no sign that it's stable. In the other limit, if its carbon can also become graphite with no barrier, which may be too easy, the precursor alone first goes on depositing at 300 °C in rev-vdW-DF2. Only bare C atoms and chains become graphite, so any other fragments can jam the face, and delay that by over 100 K. RuCl3 (which is assumed to be as volatile as RuI3) leaves as fast as its vapour pressure in the model allows at 425 to 475 °C in rev-vdW-DF2; 375 to 550 °C in r²SCAN+rVV10; 425 to 525 °C in optB88-vdW. That rate is an upper bound, and the pressure can be several powers of ten off, so any etching, onset or end of growth there is unsure."}]}, {"quantity": "the lowest temperature at which the precursor by itself goes on depositing if its carbon can also become graphite with no barrier, in K", "methods_and_checks": ["Our own mean-field simulations of thermal ALD on one face of the film, every 25 °C from 50 to 650 °C, with rate constants from plane-wave DFT: rev-vdW-DF2's structures and vibrations, and each functional's single points. Doses are 10 Pa of the precursor for 2 s and 100 Pa of each co-reactant for 10 s. optB88-vdW is close kin to rev-vdW-DF2, and RPBE has no dispersion, which can give a molecule a false barrier to landing. The model has only the film's own surface and buries free carbon only where a quantity says so, so it can miss the decomposition that ends a real window. It assumes that by-products never return, so that an uphill cycle can run, that a dose of Si or B limits itself, and that just one layer of a compound film can react in a cycle, and mixes freely. It also assumes that H and a co-reactant's own species don't crowd the precursor's, though in DFT's layers they do. Many windows rest on that, so a note gives rev-vdW-DF2's value with shared crowding where it differs. Each cycle has its own list of steps, whose choice can change a carbon-bearing precursor's growth hundreds of times, and decide whether there is any. A full layer can jam, since a step's products need their whole size in it, which can give a false lack of growth. Growth can be very sensitive to those sizes: making one residue 7% smaller cut one cycle's a hundredfold, and giving fragments that differ only in H their own sizes, in place of one, moved some onsets by over 200 K, in several functionals alike. Growth counts as the film's where it's near its composition, the precursor doesn't go on depositing with its residues, and no one foreign solid stays favoured, with over one atom a nm² of its foreign elements on the face, through all the doses (in unlimited growth, the precursor's) of the last cycle, or of most of the last ones where they swing. One usually is after some dose, so a real film may be impure. Growth doesn't count as self-limited where a longer dose of the precursor, or of a co-reactant with Al or Zn, was found to raise the deposit steeply, to several layers. All four functionals put every checked deposition from a halide, a carbonyl or RuO4 too far uphill, by about half of its enthalpy's mean size, so a lack of growth, or etching, may be false even where they agree. This model missed our pass mark against published processes (70% of each outcome right, and temperatures within 50 K, better than guessing their median and 75% in order). So did an earlier version, whose cases guided its changes. It ran at its own doses, on flat faces, and is fitted to no case, but wasn't built blind to any. Growth counted, self-limited or not, at any temperature that the paper tried, unless one foreign solid stayed favoured. The figures are rev-vdW-DF2's. Its new cases are too few for a pass. Of 6 processes that grew the metal, it grew it in 3, but all of those are just old cases with one more dose. In 6 that grew an oxide or a nitride, it grew no metal, but nothing else either. For 7 precursors, its temperatures of decomposition were a mean 219 K from the published ones (42% of the absolute temperature; +162 K with its sign), or 120 K (23%; +40 K) if their carbon can become graphite, against 85 K for guessing their median. Many of the published ones are only upper bounds, and one is disputed. On the old cases, which are no test of the changes, it grew the metal in 19 of the 24 that did (RPBE in 4, and rev-vdW-DF2 in 2 if every adsorbate crowds every other), and wrongly in 3 of the 11 that didn't. It was off by 78 K (16%; +58 K) in 18 lowest reported temperatures of growth, against 47 K for guessing, and by 267 K (50%; +255 K) in 8 of decomposition, or 126 K (24%; +37 K) with graphite, against 86 K. Temperatures outside 50 to 650 °C count as those ends, and without graphite 9 of the 15 precursors didn't decompose below 650 °C. Most of the processes that grew the metal burn the ligands of Ru, Rh or Ir, and none confirms the model's growth from a chloride, or of a silicide or an aluminide. The model also missed our pass mark on published processes for Co, Cu, Ni, Pt, W and four nitrides, with no silicide or aluminide among them. They were listed beforehand, but the model was then changed after runs on closely related cycles, and a few weren't calculated. In rev-vdW-DF2 it grew the metal in 13 of 15 that did (7 if every adsorbate crowds every other, and 4 in RPBE), though two of those were only a Cu precursor's own decomposition. The count stayed at 13 until more of nitrogen's steps were added, which made it 14, but that came after these results had been seen, so the gain is no test. It grew the metal in just 2 of 12 more that had been set aside as poorer tests. It grew a conducting nitride in 2 of 10 that did, and only from 450 °C. Of 28 that gave an oxide, another nitride or nothing, it wrongly grew the conductor in 11 (4 with that crowding), and nothing in 14. With O₂ or O₃ as the only co-reactant, all 12 processes of Co, Cu, Ni and W really gave oxides, but it gave the metal in 7. It was off by a mean 122 K (23% of the absolute temperature; +89 K with its sign) in 11 lowest reported temperatures of growth, most of all on the nitrides, against 79 K for guessing their median. In 11 temperatures of decomposition, many only bounds and none on Cu or Ni, it was off by 264 K (51%; +264 K), or 135 K (26%; +84 K) with graphite, against 66 K. Those figures count as 650 °C the 2 that didn't grow below that, and the 7 that didn't decompose (1 with graphite)."], "members": [{"member": "Ru(Me-amd)2(CO)2", "note": "No temperature can be given in RPBE. As the precursor lands, a ligand already lets go of much of its hold on the metal, so its binding includes that, and its first barriers aren't those of the whole molecule. Whether a search finds such a form is partly chance, and can make similar precursors' binding differ by over 2 eV. The precursor's carbon has no sink in the model's main runs, so any that stays shuts the face, and limits the growth by assumption. A lack of deposition by the precursor alone, or a window's upper end, is therefore no sign that it's stable. In the other limit, if its carbon can also become graphite with no barrier, which may be too easy, the precursor alone first goes on depositing at 175 °C in rev-vdW-DF2. Only bare C atoms and chains become graphite, so any other fragments can jam the face, and delay that by over 100 K.", "r²SCAN+rVV10": 473.0}, {"member": "Ru(acac)2(CO)2", "note": "No temperature can be given in RPBE. The precursor's carbon has no sink in the model's main runs, so any that stays shuts the face, and limits the growth by assumption. A lack of deposition by the precursor alone, or a window's upper end, is therefore no sign that it's stable. In the other limit, if its carbon can also become graphite with no barrier, which may be too easy, the precursor alone first goes on depositing at 175 °C in rev-vdW-DF2. Only bare C atoms and chains become graphite, so any other fragments can jam the face, and delay that by over 100 K.", "r²SCAN+rVV10": 473.0}, {"member": "Ru(acac)3", "note": "No temperature can be given in RPBE. The precursor's carbon has no sink in the model's main runs, so any that stays shuts the face, and limits the growth by assumption. A lack of deposition by the precursor alone, or a window's upper end, is therefore no sign that it's stable. In the other limit, if its carbon can also become graphite with no barrier, which may be too easy, the precursor alone first goes on depositing at 175 °C in rev-vdW-DF2. Only bare C atoms and chains become graphite, so any other fragments can jam the face, and delay that by over 100 K.", "r²SCAN+rVV10": 498.0}, {"member": "Ru(hfac)2(CO)2", "note": "No temperature can be given in rev-vdW-DF2, r²SCAN+rVV10, optB88-vdW and RPBE. The precursor's carbon has no sink in the model's main runs, so any that stays shuts the face, and limits the growth by assumption. A lack of deposition by the precursor alone, or a window's upper end, is therefore no sign that it's stable. In the other limit, if its carbon can also become graphite with no barrier, which may be too easy, the precursor alone still stops up to 650 °C in rev-vdW-DF2. Other residues, or fragments that don't reach bare C, can still shut the face, so that is no sign of stability either."}, {"member": "[RuCl2(CO)3]2", "note": "The precursor's carbon has no sink in the model's main runs, so any that stays shuts the face, and limits the growth by assumption. A lack of deposition by the precursor alone, or a window's upper end, is therefore no sign that it's stable. In the other limit, if its carbon can also become graphite with no barrier, which may be too easy, the precursor alone first goes on depositing at 300 °C in rev-vdW-DF2. Only bare C atoms and chains become graphite, so any other fragments can jam the face, and delay that by over 100 K. RuCl3 (which is assumed to be as volatile as RuI3) leaves as fast as its vapour pressure in the model allows at 425 to 475 °C in rev-vdW-DF2; 375 to 550 °C in r²SCAN+rVV10; 425 to 525 °C in optB88-vdW. That rate is an upper bound, and the pressure can be several powers of ten off, so any etching, onset or end of growth there is unsure.", "rev-vdW-DF2": 573.0, "r²SCAN+rVV10": 623.0, "optB88-vdW": 598.0, "RPBE": 623.0}]}, {"quantity": "the width of the film's window of self-limited growth up to 400 °C, in K (25 for each temperature in it)", "methods_and_checks": ["Our own mean-field simulations of thermal ALD on one face of the film, every 25 °C from 50 to 650 °C, with rate constants from plane-wave DFT: rev-vdW-DF2's structures and vibrations, and each functional's single points. Doses are 10 Pa of the precursor for 2 s and 100 Pa of each co-reactant for 10 s. optB88-vdW is close kin to rev-vdW-DF2, and RPBE has no dispersion, which can give a molecule a false barrier to landing. The model has only the film's own surface and buries free carbon only where a quantity says so, so it can miss the decomposition that ends a real window. It assumes that by-products never return, so that an uphill cycle can run, that a dose of Si or B limits itself, and that just one layer of a compound film can react in a cycle, and mixes freely. It also assumes that H and a co-reactant's own species don't crowd the precursor's, though in DFT's layers they do. Many windows rest on that, so a note gives rev-vdW-DF2's value with shared crowding where it differs. Each cycle has its own list of steps, whose choice can change a carbon-bearing precursor's growth hundreds of times, and decide whether there is any. A full layer can jam, since a step's products need their whole size in it, which can give a false lack of growth. Growth can be very sensitive to those sizes: making one residue 7% smaller cut one cycle's a hundredfold, and giving fragments that differ only in H their own sizes, in place of one, moved some onsets by over 200 K, in several functionals alike. Growth counts as the film's where it's near its composition, the precursor doesn't go on depositing with its residues, and no one foreign solid stays favoured, with over one atom a nm² of its foreign elements on the face, through all the doses (in unlimited growth, the precursor's) of the last cycle, or of most of the last ones where they swing. One usually is after some dose, so a real film may be impure. Growth doesn't count as self-limited where a longer dose of the precursor, or of a co-reactant with Al or Zn, was found to raise the deposit steeply, to several layers. All four functionals put every checked deposition from a halide, a carbonyl or RuO4 too far uphill, by about half of its enthalpy's mean size, so a lack of growth, or etching, may be false even where they agree. This model missed our pass mark against published processes (70% of each outcome right, and temperatures within 50 K, better than guessing their median and 75% in order). So did an earlier version, whose cases guided its changes. It ran at its own doses, on flat faces, and is fitted to no case, but wasn't built blind to any. Growth counted, self-limited or not, at any temperature that the paper tried, unless one foreign solid stayed favoured. The figures are rev-vdW-DF2's. Its new cases are too few for a pass. Of 6 processes that grew the metal, it grew it in 3, but all of those are just old cases with one more dose. In 6 that grew an oxide or a nitride, it grew no metal, but nothing else either. For 7 precursors, its temperatures of decomposition were a mean 219 K from the published ones (42% of the absolute temperature; +162 K with its sign), or 120 K (23%; +40 K) if their carbon can become graphite, against 85 K for guessing their median. Many of the published ones are only upper bounds, and one is disputed. On the old cases, which are no test of the changes, it grew the metal in 19 of the 24 that did (RPBE in 4, and rev-vdW-DF2 in 2 if every adsorbate crowds every other), and wrongly in 3 of the 11 that didn't. It was off by 78 K (16%; +58 K) in 18 lowest reported temperatures of growth, against 47 K for guessing, and by 267 K (50%; +255 K) in 8 of decomposition, or 126 K (24%; +37 K) with graphite, against 86 K. Temperatures outside 50 to 650 °C count as those ends, and without graphite 9 of the 15 precursors didn't decompose below 650 °C. Most of the processes that grew the metal burn the ligands of Ru, Rh or Ir, and none confirms the model's growth from a chloride, or of a silicide or an aluminide. The model also missed our pass mark on published processes for Co, Cu, Ni, Pt, W and four nitrides, with no silicide or aluminide among them. They were listed beforehand, but the model was then changed after runs on closely related cycles, and a few weren't calculated. In rev-vdW-DF2 it grew the metal in 13 of 15 that did (7 if every adsorbate crowds every other, and 4 in RPBE), though two of those were only a Cu precursor's own decomposition. The count stayed at 13 until more of nitrogen's steps were added, which made it 14, but that came after these results had been seen, so the gain is no test. It grew the metal in just 2 of 12 more that had been set aside as poorer tests. It grew a conducting nitride in 2 of 10 that did, and only from 450 °C. Of 28 that gave an oxide, another nitride or nothing, it wrongly grew the conductor in 11 (4 with that crowding), and nothing in 14. With O₂ or O₃ as the only co-reactant, all 12 processes of Co, Cu, Ni and W really gave oxides, but it gave the metal in 7. It was off by a mean 122 K (23% of the absolute temperature; +89 K with its sign) in 11 lowest reported temperatures of growth, most of all on the nitrides, against 79 K for guessing their median. In 11 temperatures of decomposition, many only bounds and none on Cu or Ni, it was off by 264 K (51%; +264 K), or 135 K (26%; +84 K) with graphite, against 66 K. Those figures count as 650 °C the 2 that didn't grow below that, and the 7 that didn't decompose (1 with graphite)."], "members": [{"member": "Ru(Me-amd)2(CO)2", "note": "As the precursor lands, a ligand already lets go of much of its hold on the metal, so its binding includes that, and its first barriers aren't those of the whole molecule. Whether a search finds such a form is partly chance, and can make similar precursors' binding differ by over 2 eV. The precursor's carbon has no sink in the model's main runs, so any that stays shuts the face, and limits the growth by assumption. A lack of deposition by the precursor alone, or a window's upper end, is therefore no sign that it's stable. In the other limit, if its carbon can also become graphite with no barrier, which may be too easy, the precursor alone first goes on depositing at 175 °C in rev-vdW-DF2. Only bare C atoms and chains become graphite, so any other fragments can jam the face, and delay that by over 100 K.", "rev-vdW-DF2": 0.0, "r²SCAN+rVV10": 0.0, "optB88-vdW": 0.0, "RPBE": 0.0}, {"member": "Ru(acac)2(CO)2", "note": "The precursor's carbon has no sink in the model's main runs, so any that stays shuts the face, and limits the growth by assumption. A lack of deposition by the precursor alone, or a window's upper end, is therefore no sign that it's stable. In the other limit, if its carbon can also become graphite with no barrier, which may be too easy, the precursor alone first goes on depositing at 175 °C in rev-vdW-DF2. Only bare C atoms and chains become graphite, so any other fragments can jam the face, and delay that by over 100 K.", "rev-vdW-DF2": 0.0, "r²SCAN+rVV10": 0.0, "optB88-vdW": 0.0, "RPBE": 0.0}, {"member": "Ru(acac)3", "note": "The precursor's carbon has no sink in the model's main runs, so any that stays shuts the face, and limits the growth by assumption. A lack of deposition by the precursor alone, or a window's upper end, is therefore no sign that it's stable. In the other limit, if its carbon can also become graphite with no barrier, which may be too easy, the precursor alone first goes on depositing at 175 °C in rev-vdW-DF2. Only bare C atoms and chains become graphite, so any other fragments can jam the face, and delay that by over 100 K.", "rev-vdW-DF2": 0.0, "r²SCAN+rVV10": 0.0, "optB88-vdW": 0.0, "RPBE": 0.0}, {"member": "Ru(hfac)2(CO)2", "note": "The precursor's carbon has no sink in the model's main runs, so any that stays shuts the face, and limits the growth by assumption. A lack of deposition by the precursor alone, or a window's upper end, is therefore no sign that it's stable. In the other limit, if its carbon can also become graphite with no barrier, which may be too easy, the precursor alone still stops up to 650 °C in rev-vdW-DF2. Other residues, or fragments that don't reach bare C, can still shut the face, so that is no sign of stability either.", "rev-vdW-DF2": 0.0, "r²SCAN+rVV10": 0.0, "optB88-vdW": 0.0, "RPBE": 0.0}, {"member": "RuCl4", "note": "With shared crowding, 0 K. The model keeps such atoms on top, for another dose to remove, so a real film may be less pure, or that solid. RuCl3 (which is assumed to be as volatile as RuI3) leaves as fast as its vapour pressure in the model allows at 400 to 575 °C in rev-vdW-DF2; 350 to 600 °C in r²SCAN+rVV10; 425 to 625 °C in optB88-vdW. That rate is an upper bound, and the pressure can be several powers of ten off, so any etching, onset or end of growth there is unsure. Each functional takes free RuCl4 at its own lowest spin, with 0 unpaired electrons in rev-vdW-DF2, but 4 in r²SCAN+rVV10. On the face they all began from rev-vdW-DF2's spin, so one that favours another may bind it too weakly, by up to several tenths of an eV.", "optB88-vdW": 150.0, "RPBE": 375.0}, {"member": "RuF5", "note": "With shared crowding, 25 K. The model keeps such atoms on top, for another dose to remove, so a real film may be less pure, or that solid. That rate is an upper bound, and the pressure can be several powers of ten off, so any etching, onset or end of growth there is unsure."}, {"member": "RuO4", "note": "RuO3 or SiO leaves as fast as its vapour pressure in the model allows at 425 to 650 °C in rev-vdW-DF2; 625 to 650 °C in r²SCAN+rVV10; 450 to 650 °C in optB88-vdW; 425 to 550 °C in RPBE. That rate is an upper bound, and the pressure can be several powers of ten off, so any etching, onset or end of growth there is unsure. Up to 400 °C the film is etched as RuO3 in only some functionals (375 to 400 °C in RPBE), so that may be their error. At 375 °C that gas's vapour pressure is about 1e-7 Pa in rev-vdW-DF2, 1e-12 Pa in r²SCAN+rVV10, 1e-7 Pa in optB88-vdW and 1e4 Pa in RPBE.", "rev-vdW-DF2": 0.0, "r²SCAN+rVV10": 0.0, "optB88-vdW": 0.0, "RPBE": 0.0}, {"member": "RuOF4", "note": "RuF4 (which is assumed to be as volatile as RhF4) or RuOF3 (which is assumed to be as volatile as MoOF3) or SiO leaves as fast as its vapour pressure in the model allows at 100 and 550 °C in rev-vdW-DF2; 175 to 200 °C in r²SCAN+rVV10; 175 and 550 to 600 °C in optB88-vdW; 425 to 450 °C in RPBE. That rate is an upper bound, and the pressure can be several powers of ten off, so any etching, onset or end of growth there is unsure. At 400 °C in rev-vdW-DF2 the cycles don't settle, but swing, and their mean is given. Such swings need the model's uniform layer, and may not be real.", "rev-vdW-DF2": 0.0, "r²SCAN+rVV10": 0.0, "optB88-vdW": 0.0, "RPBE": 100.0}, {"member": "[RuCl2(CO)3]2", "note": "With shared crowding, 0 K. The model keeps such atoms on top, for another dose to remove, so a real film may be less pure, or that solid. The precursor's carbon has no sink in the model's main runs, so any that stays shuts the face, and limits the growth by assumption. A lack of deposition by the precursor alone, or a window's upper end, is therefore no sign that it's stable. In the other limit, if its carbon can also become graphite with no barrier, which may be too easy, the precursor alone first goes on depositing at 300 °C in rev-vdW-DF2. Only bare C atoms and chains become graphite, so any other fragments can jam the face, and delay that by over 100 K. RuCl3 (which is assumed to be as volatile as RuI3) leaves as fast as its vapour pressure in the model allows at 425 to 475 °C in rev-vdW-DF2; 375 to 550 °C in r²SCAN+rVV10; 425 to 525 °C in optB88-vdW. That rate is an upper bound, and the pressure can be several powers of ten off, so any etching, onset or end of growth there is unsure."}]}]}